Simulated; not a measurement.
{"series": "incorporation of an adatom, as the dopant changes (its sublattice: cation sites; crystal: AlAs; face: (110); cover: none)", "what_changes": "the dopant", "about": "These values are gathered from the members' own records, and the series may have further members that aren't given here. A pair of members is compared in the methods that have both. The methods disagree on it if two put it in opposite orders, each by more than any stated margin, and it's otherwise too close to tell if one is within that margin. Signs are counted likewise. A percentage is null where the mean size is within the margin. Agreement between methods doesn't show that they're right.", "quantities": [{"quantity": "the incorporation energy, in eV", "methods_and_checks": ["Plane-wave PAW DFT on slabs in the DFT code, with no zero-point terms. A learned potential proposed the structures, r²SCAN+rVV10 converged them, and any other method is a single point on those. This sort of energy hasn't been checked against measurements. RPBE has no dispersion term, so can put a state that dispersion binds, as it does a large adsorbed molecule, far too high. The methods' agreement is therefore also counted without it."], "members": [{"member": "Ga", "note": "Its own record lists a doubt.", "r²SCAN+rVV10": 0.67, "HSE06-D3(BJ)": 0.66, "rev-vdW-DF2": 0.72, "RPBE": 0.68}, {"member": "In", "r²SCAN+rVV10": 1.0, "HSE06-D3(BJ)": 0.95, "rev-vdW-DF2": 1.04, "RPBE": 1.04}, {"member": "Mg", "r²SCAN+rVV10": -0.28, "HSE06-D3(BJ)": -0.29, "rev-vdW-DF2": -0.2, "RPBE": -0.22}, {"member": "Si", "r²SCAN+rVV10": 0.01, "HSE06-D3(BJ)": 0.0, "rev-vdW-DF2": -0.12, "RPBE": -0.12, "ωB97M-V": 0.13}], "agreement": {"margin": 0.03, "all methods but RPBE": {"on_each_member's_sign": {"agree": 3, "disagree": 1}, "on_each_pair's_order": {"agree": 6, "disagree": 0}}, "all methods": {"on_each_member's_sign": {"agree": 3, "disagree": 1}, "on_each_pair's_order": {"agree": 6, "disagree": 0}}, "HSE06-D3(BJ) against r²SCAN+rVV10": {"on_each_member's_sign": {"agree": 3, "disagree": 0, "too_close_to_tell": 1}, "on_each_pair's_order": {"agree": 6, "disagree": 0}, "mean_difference": -0.02, "mean_absolute_difference_as_percent_of_the_mean_size": 4.1, "mean_absolute_difference_in_changes_between_members_as_percent_of_their_mean_size": 2.7}, "rev-vdW-DF2 against r²SCAN+rVV10": {"on_each_member's_sign": {"agree": 3, "disagree": 0, "too_close_to_tell": 1}, "on_each_pair's_order": {"agree": 6, "disagree": 0}, "mean_difference": 0.01, "mean_absolute_difference_as_percent_of_the_mean_size": 15.3, "mean_absolute_difference_in_changes_between_members_as_percent_of_their_mean_size": 14.2}, "RPBE against r²SCAN+rVV10": {"on_each_member's_sign": {"agree": 3, "disagree": 0, "too_close_to_tell": 1}, "on_each_pair's_order": {"agree": 6, "disagree": 0}, "mean_difference": -0.005, "mean_absolute_difference_as_percent_of_the_mean_size": 12.2, "mean_absolute_difference_in_changes_between_members_as_percent_of_their_mean_size": 13.3}}}]}